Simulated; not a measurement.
{"subject": "Diffusion of O along the Σ7 (0001) twist boundary of Ru (hcp)", "series": ["Solutes and the host's own atoms diffusing along the Σ7 (0001) twist boundary of Ru (hcp), in which the moving element changes", "Diffusion of O along grain boundaries of Ru (hcp), in which the boundary changes", "Diffusion of O along the Σ7 (0001) twist boundary of metals, in which the host changes"], "method": "Plane-wave PAW r²SCAN, at a cutoff of 540 eV, with no spin–orbit coupling, zero-point energy, tunnelling or entropy. The periodic cell has 252 sites and one defect, 12.4 Å from its images. Its size is fixed, as are the atoms at its second boundary, 12.9 Å away. The perfect crystal's cell has 96 sites, and meshes that are about as dense. A learned potential proposed the defect's forms and the hops between them, some of several atoms at once, within about 4.5 Å of the boundary. An optimiser of ours then relaxed on r²SCAN's forces the forms that might be lowest, and the forms and saddles of the lowest routes, aiming at 0.03 eV/Å, on 4 k-points and with a Gaussian smearing of 0.25 eV. Those runs had no spin. Hops in which atoms pass from site to site in a ring round the cell were left out. Each relaxed hop was traced from end to end, in steps that move no atom by more than about 1 Å, so a short one may have no points but its ends and its top. No frequencies were calculated. Each energy is a single point on 20 k-points, with a search for lower electronic states, extrapolated from a smearing of 0.15 eV. There the program solves a few k-points and interpolates to the rest, and the search's trials take a coarser mesh. The other methods are such single points on r²SCAN's deciding structures, on 20 k-points, scaled to their own volume of Ru: PBEsol (510 eV, lengths × 0.9954) and RPBE (510 eV, lengths × 1.0116). Lengths, charges and moments are r²SCAN's. A route is a chain of hops that carries O on without end, at least partly along the named direction, and its migration barrier is its highest point over that defect's lowest form. Each activation energy counts from the lowest state in its own cell, so where the boundary binds the mover it can have a higher one than the crystal and still carry more. An activation energy adds the cost of forming that defect from the lowest state of O in the same cell, with the host's atoms taken from or given to the perfect crystal. O was made to travel only as an interstitial.", "known_errors": "In random cases without a gap, a second search, twice as hard and on another potential, changed the easiest direction's value by 0.03 eV on average (2% of the mean value), and by over 0.1 eV in 4 of 32, and the other direction's by 0.02 eV on average (1% of the mean value), and by over 0.1 eV in 3 of 32. In tests, mostly of metals' grain boundaries, a new search in a cell of about twice the area changed the easiest direction's value by 0.15 eV on average (8% of the mean value), and by over 0.1 eV in 7 of 12, and the other direction's by 0.13 eV on average (6% of the mean value), and by over 0.1 eV in 3 of 11. One ordered boundary or interface at 0 K isn't a real one, which is more disordered and has many routes.", "lab_check": "This sort missed its lab check, of activation energies in metals. Differences between guests in one metal were off by 0.41 eV, or 148% of their measured size. Differences between metals' self-diffusion were off by 0.50 eV, or 54% of their measured size. Most guests' measurements are of the triple product, which includes segregation, and were compared with the route's top over the guest in the perfect crystal. The median of three of our higher-energy boundaries stood for a polycrystal. Each was taken in its easiest direction, though a real polycrystal needs the harder ones too.", "clean_boundary": {"method": "r²SCAN", "crystal": "hcp", "sigma": 7, "disorientation_deg": 21.79, "energy_J_m2": 1.159, "excess_volume_A": 0.14, "work_of_separation_J_m2": 4.52, "roomiest_hole_radius_A": 1.98, "roomiest_hole_radius_in_the_bulk_A": 1.89, "repeat_in_coincidence_cells": 1, "found_by": "A search of 5,149 trials on interatomic potentials, ranked by the learned PET-MAD, varied the grains' slide, the boundary's number of atoms and its repeat, at the crystal's composition. r²SCAN relaxed the lowest candidates, and this is the lowest of those that ended soundly, or the simplest that ties with it. Another form lies within 3% of its energy."}, "in_the_perfect_crystal": [{"defect": "O on a site", "searched": {"PET-MAD": {"starts": 5, "forms": 1}, "r²SCAN": {"forms": 1}}, "forms": [{"form": "A", "O": {"neighbours_A": {"Ru": [1.97, 1.97, 1.97]}, "next_atom_beyond_those_A": 2.92, "Voronoi_volume_A3": 13.0, "from_the_nearest_Ru_site_A": 1.0, "Bader_charge_e": -0.89}, "over_the_lowest_form_eV": {"r²SCAN": 0.0}}], "lowest_form_over_the_lowest_state_of_O_here_eV": {"r²SCAN": 0.29, "PBEsol": 0.32, "RPBE": 0.17}}, {"defect": "O as an interstitial", "searched": {"PET-MAD": {"starts": 23, "forms": 2, "paths": 17}, "r²SCAN": {"forms": 2, "paths": 1, "further_tops_looked_at": 1}}, "forms": [{"form": "A", "O": {"neighbours_A": {"Ru": [1.87, 1.9, 1.91, 1.91]}, "next_atom_beyond_those_A": 2.8, "Voronoi_volume_A3": 9.8, "Bader_charge_e": -0.98}, "over_the_lowest_form_eV": {"r²SCAN": 0.0}}, {"form": "B", "O": {"neighbours_A": {"Ru": [1.97, 1.97, 1.97, 2.15, 2.15, 2.15]}, "next_atom_beyond_those_A": 3.27, "Voronoi_volume_A3": 8.8, "Bader_charge_e": -1.05}, "over_the_lowest_form_eV": {"r²SCAN": 0.46}}], "lowest_form_over_the_lowest_state_of_O_here_eV": {"r²SCAN": 0.0, "PBEsol": 0.0, "RPBE": 0.0}, "main_hops": [{"hop": 1, "between_forms": ["B", "B"], "atoms_that_move_A": [["O", 2.13]], "O_at_the_top": {"neighbours_A": {"Ru": [1.84, 1.84, 1.84]}, "next_atom_beyond_those_A": 2.68, "Voronoi_volume_A3": 9.6, "Bader_charge_e": -0.95}, "top_over_its_two_ends_eV": {"r²SCAN": [0.67, 0.67]}, "top_over_the_lowest_form_eV": {"r²SCAN": 1.13}}], "lowest_route_in_any_direction": {"hops_in_a_repeat": 2, "repeat_A": 4.26, "highest_hop": 1, "migration_barrier_eV": {"r²SCAN": 1.13, "PBEsol": 1.04, "RPBE": 0.99}}}], "at_the_boundary": [{"defect": "O on a site", "searched": {"PET-MAD": {"starts": 22, "forms": 9}, "r²SCAN": {"forms": 3}}, "forms": [{"form": "A", "O": {"height_A": 0.77, "neighbours_A": {"Ru": [2.0, 2.0, 2.01]}, "next_atom_beyond_those_A": 2.61, "Voronoi_volume_A3": 13.7, "from_the_nearest_Ru_site_A": 1.09, "Bader_charge_e": -0.93}, "over_the_lowest_form_eV": {"r²SCAN": 0.0}}], "lowest_form_over_the_lowest_state_of_O_here_eV": {"r²SCAN": 0.6, "PBEsol": 0.71, "RPBE": 0.48}}, {"defect": "O as an interstitial", "searched": {"PET-MAD": {"starts": 73, "forms": 21, "paths": 111}, "r²SCAN": {"forms": 8, "paths": 7, "further_tops_looked_at": 7}}, "forms": [{"form": "A", "O": {"height_A": 0.32, "neighbours_A": {"Ru": [1.94, 1.95, 1.96, 1.98]}, "next_atom_beyond_those_A": 2.37, "Voronoi_volume_A3": 9.7, "Bader_charge_e": -1.0}, "over_the_lowest_form_eV": {"r²SCAN": 0.0}}, {"form": "B", "O": {"height_A": 0.11, "neighbours_A": {"Ru": [2.07, 2.07, 2.07, 2.16, 2.16, 2.16]}, "next_atom_beyond_those_A": 3.29, "Voronoi_volume_A3": 9.8, "Bader_charge_e": -1.06}, "over_the_lowest_form_eV": {"r²SCAN": 0.09}}, {"form": "C", "O": {"height_A": 0.34, "neighbours_A": {"Ru": [1.97, 1.99, 1.99, 2.04, 2.18]}, "next_atom_beyond_those_A": 2.74, "Voronoi_volume_A3": 9.8, "Bader_charge_e": -1.02}, "over_the_lowest_form_eV": {"r²SCAN": 0.28}}, {"form": "D", "O": {"height_A": 0.53, "neighbours_A": {"Ru": [1.91, 1.93, 1.94, 1.95]}, "next_atom_beyond_those_A": 2.8, "Voronoi_volume_A3": 10.2, "Bader_charge_e": -0.99}, "over_the_lowest_form_eV": {"r²SCAN": 0.38}}], "lowest_form_over_the_lowest_state_of_O_here_eV": {"r²SCAN": 0.0, "PBEsol": 0.0, "RPBE": 0.0}, "main_hops": [{"hop": 1, "between_forms": ["C", "C"], "atoms_that_move_A": [["O", 1.96]], "O_at_the_top": {"height_A": 0.0, "neighbours_A": {"Ru": [1.96, 1.96, 1.99, 1.99]}, "next_atom_beyond_those_A": 2.48, "Voronoi_volume_A3": 9.4, "Bader_charge_e": -1.01}, "top_over_its_two_ends_eV": {"r²SCAN": [0.37, 0.37]}, "top_over_the_lowest_form_eV": {"r²SCAN": 0.65}}, {"hop": 2, "between_forms": ["A", "D"], "atoms_that_move_A": [["O", 1.46]], "O_at_the_top": {"height_A": 0.1, "neighbours_A": {"Ru": [1.9, 1.92, 2.03, 2.16, 2.3]}, "next_atom_beyond_those_A": 2.51, "Voronoi_volume_A3": 9.6, "Bader_charge_e": -1.03}, "top_over_its_two_ends_eV": {"r²SCAN": [1.15, 0.77]}, "top_over_the_lowest_form_eV": {"r²SCAN": 1.15}}, {"hop": 3, "between_forms": ["C", "A"], "atoms_that_move_A": [["O", 1.51]], "O_at_the_top": {"height_A": 0.37, "neighbours_A": {"Ru": [1.85, 1.89, 1.91]}, "next_atom_beyond_those_A": 2.47, "Voronoi_volume_A3": 10.0, "Bader_charge_e": -0.99}, "top_over_its_two_ends_eV": {"r²SCAN": [0.89, 1.16]}, "top_over_the_lowest_form_eV": {"r²SCAN": 1.16}}, {"hop": 4, "between_forms": ["C", "D"], "atoms_that_move_A": [["O", 2.23]], "O_at_the_top": {"height_A": 0.4, "neighbours_A": {"Ru": [1.85, 1.88, 1.88]}, "next_atom_beyond_those_A": 2.45, "Voronoi_volume_A3": 10.5, "Bader_charge_e": -0.98}, "top_over_its_two_ends_eV": {"r²SCAN": [1.05, 0.94]}, "top_over_the_lowest_form_eV": {"r²SCAN": 1.33}}], "lowest_route_along_[3-1-20]": {"hops_in_a_repeat": 7, "repeat_A": {"[3-1-20]": 6.2, "[-15-40]": 3.58}, "highest_hop": 4, "migration_barrier_eV": {"r²SCAN": 1.33, "PBEsol": 1.39, "RPBE": 1.19}}, "lowest_route_along_[-15-40]": {"hops_in_a_repeat": 7, "repeat_A": {"[3-1-20]": 6.2, "[-15-40]": 3.58}, "highest_hop": 4, "migration_barrier_eV": {"r²SCAN": 1.33, "PBEsol": 1.39, "RPBE": 1.19}}}], "result": {"in the perfect crystal": {"carried_in_r²SCAN_by": "O as an interstitial", "activation_energy_eV": {"r²SCAN": 1.13, "PBEsol": 1.04, "RPBE": 0.99}}, "along [3-1-20]": {"carried_in_r²SCAN_by": "O as an interstitial", "activation_energy_eV": {"r²SCAN": 1.33, "PBEsol": 1.39, "RPBE": 1.19}}, "along [-15-40]": {"carried_in_r²SCAN_by": "O as an interstitial", "activation_energy_eV": {"r²SCAN": 1.33, "PBEsol": 1.39, "RPBE": 1.19}}, "segregation_energy_eV_negative_if_bound": {"r²SCAN": -1.23, "PBEsol": -1.31, "RPBE": -1.14}, "easiest_top_over_the_lowest_state_in_the_perfect_crystal_eV": {"r²SCAN": 0.1, "PBEsol": 0.08, "RPBE": 0.05}, "easiest_direction_less_the_perfect_crystal_eV": {"r²SCAN": 0.19, "PBEsol": 0.36, "RPBE": 0.21}, "agreement": "The methods agree on the sign. In r²SCAN, PBEsol and RPBE the activation energy is higher along the boundary. They span 0.17 eV, or 47% of the largest.", "with_the_segregation_energy_counted": {"about": "That difference plus the segregation energy is the change in the activation energy of the flux of O, while it's dilute and in equilibrium with the perfect crystal. A strongly bound one soon fills its sites, and then gains less.", "easiest_direction_less_the_perfect_crystal_eV": {"r²SCAN": -1.03, "PBEsol": -0.96, "RPBE": -0.94}, "agreement": "The methods agree on the sign. In r²SCAN, PBEsol and RPBE that flux has a lower activation energy along the boundary. They span 0.09 eV, or 9% of the largest."}, "log10_rates": {"about": "The common logarithm of (kT/h) exp(−E/kT), per second, with that activation energy as E. The prefactor is assumed, and entropies and correlation are left out, so it may be off by a few powers of ten.", "at_100_C": {"easiest direction": {"r²SCAN": -5.1, "PBEsol": -5.9, "RPBE": -3.2, "spread": 2.7}, "perfect crystal": {"r²SCAN": -2.4, "PBEsol": -1.2, "RPBE": -0.5, "spread": 1.9}}, "at_400_C": {"easiest direction": {"r²SCAN": 3.2, "PBEsol": 2.7, "RPBE": 4.2, "spread": 1.5}, "perfect crystal": {"r²SCAN": 4.7, "PBEsol": 5.4, "RPBE": 5.7, "spread": 1.0}}}}, "structures": {"of": "O as an interstitial, at the boundary, relaxed in r²SCAN", "cell_A": [[12.3917, 0.0, 0.0], [-6.1959, 10.7316, 0.0], [0.0, 0.0, 25.8435]], "boundary_at_z_A": 12.92, "symbols": "Ru Ru Ru Ru Ru Ru Ru Ru Ru Ru Ru Ru Ru Ru Ru Ru Ru Ru Ru Ru Ru Ru Ru Ru Ru Ru Ru Ru Ru Ru Ru Ru Ru Ru Ru Ru Ru Ru Ru Ru Ru Ru Ru Ru Ru Ru Ru Ru Ru Ru Ru Ru Ru Ru Ru Ru Ru Ru Ru Ru Ru Ru Ru Ru Ru Ru Ru Ru Ru Ru Ru Ru Ru Ru Ru Ru Ru Ru Ru Ru Ru Ru Ru Ru Ru Ru Ru Ru Ru Ru Ru Ru Ru Ru Ru Ru Ru Ru Ru Ru Ru Ru Ru Ru Ru Ru Ru Ru Ru Ru Ru Ru Ru Ru Ru Ru Ru Ru Ru Ru Ru Ru Ru Ru Ru Ru Ru Ru Ru Ru Ru Ru Ru Ru Ru Ru Ru Ru Ru Ru Ru Ru Ru Ru Ru Ru Ru Ru Ru Ru Ru Ru Ru Ru Ru Ru Ru Ru Ru Ru Ru Ru Ru Ru Ru Ru Ru Ru Ru Ru Ru Ru Ru Ru Ru Ru Ru Ru Ru Ru Ru Ru Ru Ru Ru Ru Ru Ru Ru Ru Ru Ru Ru Ru Ru Ru Ru Ru Ru Ru Ru Ru Ru Ru Ru Ru Ru Ru Ru Ru Ru Ru Ru Ru Ru Ru Ru Ru Ru Ru Ru Ru Ru Ru Ru Ru Ru Ru Ru Ru Ru Ru Ru Ru Ru Ru Ru Ru Ru Ru Ru Ru Ru Ru Ru Ru Ru Ru Ru Ru Ru Ru O", "lowest_form_A": [[2.06, 3.58, 1.09], [-0.6, 4.1, 1.16], [-2.34, 2.05, 1.16], [-3.25, 4.58, 1.16], [0.36, 1.55, 1.19], [1.16, 6.06, 1.19], [4.67, 3.12, 1.19], [-4.67, 3.12, 24.66], [-0.36, 1.55, 24.66], [-1.16, 6.06, 24.66], [2.34, 2.05, 24.69], [3.25, 4.58, 24.69], [0.6, 4.1, 24.69], [-2.06, 3.58, 24.75], [8.26, 7.15, 1.09], [5.6, 7.68, 1.16], [3.85, 5.62, 1.16], [2.94, 8.16, 1.16], [6.56, 5.12, 1.19], [7.35, 9.64, 1.19], [10.87, 6.7, 1.19], [1.52, 6.7, 24.66], [5.83, 5.12, 24.66], [5.04, 9.64, 24.66], [8.54, 5.62, 24.69], [9.45, 8.16, 24.69], [6.8, 7.68, 24.69], [4.13, 7.15, 24.75], [2.06, 10.73, 1.09], [-0.6, 11.26, 1.16], [-2.34, 9.2, 1.16], [-3.25, 11.74, 1.16], [0.36, 8.7, 1.19], [1.16, 13.22, 1.19], [4.67, 10.27, 1.19], [-4.67, 10.27, 24.66], [-0.36, 8.7, 24.66], [-1.16, 13.22, 24.66], [2.34, 9.2, 24.69], [3.25, 11.74, 24.69], [0.6, 11.26, 24.69], [-2.06, 10.73, 24.75], [-4.71, 4.08, 3.25], [-1.17, 1.05, 3.25], [-0.32, 5.63, 3.25], [3.24, 2.56, 3.25], [0.59, 3.08, 3.25], [2.37, 5.11, 3.25], [-2.07, 3.58, 3.29], [2.06, 3.59, 5.36], [-2.37, 2.06, 5.37], [-0.59, 4.1, 5.37], [-3.24, 4.61, 5.38], [0.3, 1.55, 5.38], [1.18, 6.14, 5.39], [4.72, 3.08, 5.38], [-0.3, 5.64, 7.52], [-1.19, 1.04, 7.5], [-4.72, 4.1, 7.53], [2.36, 5.13, 7.54], [0.59, 3.1, 7.52], [3.24, 2.58, 7.53], [-2.07, 3.6, 7.55], [2.06, 3.6, 9.61], [-3.23, 4.63, 9.66], [-0.6, 4.11, 9.66], [-2.38, 2.07, 9.66], [4.71, 3.11, 9.66], [1.17, 6.14, 9.67], [0.28, 1.59, 9.61], [-0.37, 5.65, 11.74], [-1.17, 1.11, 11.72], [-4.67, 4.06, 11.73], [0.59, 3.07, 11.74], [2.34, 5.13, 11.76], [3.26, 2.59, 11.77], [-2.05, 3.58, 11.83], [2.08, 3.57, 14.01], [-2.36, 5.1, 14.08], [-3.25, 2.55, 14.09], [-0.61, 3.03, 14.07], [4.67, 4.0, 14.11], [0.38, 5.58, 14.11], [1.15, 1.17, 14.17], [-0.32, 1.52, 16.19], [-1.17, 6.08, 16.18], [-4.71, 3.06, 16.18], [3.24, 4.59, 16.18], [0.59, 4.06, 16.19], [2.38, 2.04, 16.19], [-2.06, 3.56, 16.22], [2.07, 3.56, 18.29], [-3.24, 2.54, 18.31], [-0.59, 3.05, 18.31], [-2.36, 5.09, 18.31], [1.18, 1.01, 18.32], [0.3, 5.6, 18.32], [4.72, 4.06, 18.32], [-1.18, 6.11, 20.46], [-0.3, 1.52, 20.46], [-4.72, 3.06, 20.46], [3.24, 4.59, 20.47], [0.59, 4.08, 20.47], [2.36, 2.04, 20.47], [-2.06, 3.57, 20.48], [2.06, 3.57, 22.55], [-3.24, 2.54, 22.59], [-0.59, 3.07, 22.59], [-2.37, 5.1, 22.59], [0.31, 5.62, 22.59], [1.17, 1.03, 22.59], [4.71, 4.07, 22.59], [1.48, 7.65, 3.25], [5.02, 4.62, 3.25], [5.88, 9.2, 3.25], [9.43, 6.13, 3.25], [6.79, 6.66, 3.25], [8.56, 8.69, 3.25], [4.13, 7.16, 3.29], [8.26, 7.16, 5.36], [3.83, 5.63, 5.38], [5.6, 7.67, 5.37], [2.95, 8.19, 5.37], [6.5, 5.12, 5.39], [7.37, 9.71, 5.38], [10.91, 6.66, 5.38], [5.89, 9.21, 7.51], [5.02, 4.62, 7.52], [1.48, 7.68, 7.52], [8.56, 8.7, 7.52], [6.79, 6.66, 7.53], [9.44, 6.15, 7.54], [4.13, 7.17, 7.55], [8.26, 7.18, 9.61], [2.96, 8.2, 9.66], [5.6, 7.67, 9.65], [3.82, 5.65, 9.66], [10.91, 6.69, 9.66], [7.37, 9.71, 9.62], [6.51, 5.13, 9.67], [5.83, 9.18, 11.67], [5.04, 4.7, 11.74], [1.52, 7.64, 11.74], [6.79, 6.66, 11.76], [8.56, 8.67, 11.69], [9.45, 6.19, 11.76], [4.13, 7.17, 11.82], [8.28, 7.1, 14.03], [3.85, 8.68, 14.08], [2.95, 6.14, 14.08], [5.59, 6.6, 14.08], [10.88, 7.57, 14.11], [6.4, 9.07, 14.17], [7.35, 4.63, 14.12], [5.88, 5.08, 16.18], [5.01, 9.67, 16.21], [1.49, 6.64, 16.18], [9.44, 8.13, 16.2], [6.78, 7.62, 16.21], [8.56, 5.6, 16.19], [4.13, 7.13, 16.24], [8.26, 7.13, 18.32], [2.95, 6.11, 18.31], [5.6, 6.62, 18.32], [3.83, 8.67, 18.31], [7.37, 4.58, 18.32], [6.49, 9.18, 18.33], [10.92, 7.64, 18.32], [5.02, 9.69, 20.46], [5.89, 5.1, 20.46], [1.48, 6.64, 20.46], [9.44, 8.16, 20.47], [6.78, 7.65, 20.47], [8.56, 5.61, 20.47], [4.13, 7.14, 20.49], [8.26, 7.15, 22.55], [2.96, 6.12, 22.59], [5.6, 6.65, 22.59], [3.83, 8.67, 22.59], [6.51, 9.19, 22.59], [7.37, 4.61, 22.59], [10.91, 7.64, 22.59], [-4.71, 11.23, 3.25], [-1.17, 8.2, 3.25], [-0.32, 12.78, 3.25], [3.23, 9.71, 3.25], [0.59, 10.24, 3.25], [2.37, 12.26, 3.25], [-2.06, 10.74, 3.29], [2.06, 10.74, 5.36], [-2.36, 9.21, 5.37], [-0.59, 11.25, 5.37], [-3.24, 11.77, 5.37], [0.3, 8.7, 5.39], [1.18, 13.29, 5.39], [4.71, 10.24, 5.38], [-0.3, 12.8, 7.52], [-1.18, 8.2, 7.52], [-4.72, 11.26, 7.51], [2.36, 12.28, 7.54], [0.59, 10.24, 7.54], [3.24, 9.72, 7.53], [-2.06, 10.74, 7.53], [2.07, 10.75, 9.62], [-3.22, 11.8, 9.62], [-0.59, 11.26, 9.66], [-2.36, 9.23, 9.65], [4.7, 10.26, 9.65], [1.17, 13.3, 9.66], [0.32, 8.71, 9.66], [-0.36, 12.79, 11.73], [-1.15, 8.28, 11.74], [-4.7, 11.32, 11.58], [0.6, 10.24, 11.76], [2.34, 12.29, 11.76], [3.26, 9.74, 11.77], [-2.02, 10.76, 11.8], [2.09, 10.72, 14.01], [-2.32, 12.25, 14.09], [-3.1, 9.62, 14.14], [-0.6, 10.17, 14.08], [4.67, 11.18, 14.12], [0.36, 12.73, 14.11], [1.15, 8.21, 14.12], [-0.31, 8.66, 16.2], [-1.17, 13.25, 16.19], [-4.71, 10.2, 16.22], [3.23, 11.74, 16.19], [0.6, 11.21, 16.18], [2.36, 9.18, 16.18], [-2.06, 10.71, 16.23], [2.06, 10.72, 18.29], [-3.24, 9.69, 18.32], [-0.59, 10.2, 18.31], [-2.36, 12.25, 18.33], [1.18, 8.16, 18.32], [0.3, 12.76, 18.32], [4.72, 11.22, 18.34], [-1.18, 13.27, 20.46], [-0.3, 8.68, 20.46], [-4.72, 10.22, 20.47], [3.24, 11.74, 20.47], [0.59, 11.23, 20.47], [2.36, 9.19, 20.47], [-2.06, 10.72, 20.48], [2.06, 10.72, 22.55], [-3.24, 9.7, 22.59], [-0.59, 10.22, 22.59], [-2.37, 12.25, 22.59], [0.31, 12.77, 22.59], [1.17, 8.19, 22.59], [4.71, 11.22, 22.59], [1.48, -0.5, 13.24]], "top_of_the_easiest_route_A": [[2.06, 3.58, 1.09], [-0.6, 4.1, 1.16], [-2.34, 2.05, 1.16], [-3.25, 4.58, 1.16], [0.36, 1.55, 1.19], [1.16, 6.06, 1.19], [4.67, 3.12, 1.19], [-4.67, 3.12, 24.66], [-0.36, 1.55, 24.66], [-1.16, 6.06, 24.66], [2.34, 2.05, 24.69], [3.25, 4.58, 24.69], [0.6, 4.1, 24.69], [-2.06, 3.58, 24.75], [8.26, 7.15, 1.09], [5.6, 7.68, 1.16], [3.85, 5.62, 1.16], [2.94, 8.16, 1.16], [6.56, 5.12, 1.19], [7.35, 9.64, 1.19], [10.87, 6.7, 1.19], [1.52, 6.7, 24.66], [5.83, 5.12, 24.66], [5.04, 9.64, 24.66], [8.54, 5.62, 24.69], [9.45, 8.16, 24.69], [6.8, 7.68, 24.69], [4.13, 7.15, 24.75], [2.06, 10.73, 1.09], [-0.6, 11.26, 1.16], [-2.34, 9.2, 1.16], [-3.25, 11.74, 1.16], [0.36, 8.7, 1.19], [1.16, 13.22, 1.19], [4.67, 10.27, 1.19], [-4.67, 10.27, 24.66], [-0.36, 8.7, 24.66], [-1.16, 13.22, 24.66], [2.34, 9.2, 24.69], [3.25, 11.74, 24.69], [0.6, 11.26, 24.69], [-2.06, 10.73, 24.75], [-4.71, 4.07, 3.25], [-1.17, 1.04, 3.25], [-0.31, 5.62, 3.25], [3.24, 2.55, 3.25], [0.59, 3.08, 3.25], [2.37, 5.1, 3.25], [-2.06, 3.58, 3.29], [2.07, 3.57, 5.35], [-2.36, 2.05, 5.37], [-0.59, 4.09, 5.37], [-3.24, 4.6, 5.37], [0.3, 1.53, 5.38], [1.18, 6.13, 5.38], [4.72, 3.07, 5.38], [-0.3, 5.62, 7.52], [-1.17, 1.04, 7.52], [-4.71, 4.08, 7.52], [2.36, 5.1, 7.51], [0.59, 3.07, 7.53], [3.24, 2.55, 7.52], [-2.06, 3.58, 7.55], [2.07, 3.57, 9.6], [-3.22, 4.61, 9.66], [-0.58, 4.08, 9.66], [-2.37, 2.06, 9.66], [4.72, 3.05, 9.64], [1.19, 6.11, 9.65], [0.32, 1.55, 9.65], [-0.33, 5.63, 11.73], [-1.14, 1.13, 11.75], [-4.67, 4.08, 11.71], [0.61, 3.06, 11.76], [2.37, 5.08, 11.74], [3.26, 2.56, 11.76], [-2.04, 3.6, 11.83], [2.06, 3.57, 14.02], [-2.35, 5.11, 14.08], [-3.26, 2.58, 14.09], [-0.6, 3.04, 14.08], [4.67, 4.04, 14.11], [0.36, 5.61, 14.12], [1.14, 1.07, 14.11], [-0.32, 1.54, 16.19], [-1.18, 6.12, 16.18], [-4.71, 3.08, 16.18], [3.23, 4.6, 16.2], [0.59, 4.08, 16.18], [2.36, 2.04, 16.18], [-2.06, 3.58, 16.23], [2.06, 3.57, 18.29], [-3.25, 2.56, 18.32], [-0.6, 3.07, 18.31], [-2.37, 5.11, 18.31], [1.17, 1.03, 18.32], [0.29, 5.62, 18.33], [4.71, 4.08, 18.32], [-1.18, 6.13, 20.46], [-0.3, 1.54, 20.46], [-4.72, 3.07, 20.46], [3.24, 4.6, 20.47], [0.59, 4.09, 20.47], [2.36, 2.05, 20.47], [-2.07, 3.58, 20.49], [2.06, 3.58, 22.55], [-3.24, 2.55, 22.59], [-0.59, 3.08, 22.59], [-2.37, 5.1, 22.59], [0.31, 5.62, 22.6], [1.17, 1.04, 22.6], [4.71, 4.07, 22.59], [1.49, 7.65, 3.25], [5.03, 4.62, 3.25], [5.88, 9.2, 3.25], [9.43, 6.13, 3.25], [6.79, 6.65, 3.25], [8.56, 8.68, 3.25], [4.13, 7.15, 3.29], [8.26, 7.15, 5.36], [3.84, 5.62, 5.37], [5.61, 7.66, 5.37], [2.96, 8.17, 5.37], [6.5, 5.11, 5.38], [7.38, 9.7, 5.38], [10.92, 6.65, 5.38], [5.9, 9.19, 7.5], [5.03, 4.59, 7.51], [1.49, 7.66, 7.54], [8.57, 8.68, 7.53], [6.79, 6.64, 7.53], [9.45, 6.13, 7.53], [4.14, 7.15, 7.54], [8.27, 7.15, 9.61], [2.98, 8.18, 9.65], [5.62, 7.65, 9.63], [3.84, 5.58, 9.61], [10.92, 6.66, 9.66], [7.38, 9.69, 9.64], [6.52, 5.11, 9.64], [5.9, 9.21, 11.68], [5.07, 4.57, 11.72], [1.48, 7.6, 11.74], [6.81, 6.62, 11.77], [8.52, 8.69, 11.76], [9.47, 6.16, 11.76], [4.22, 6.89, 11.7], [8.25, 7.15, 14.01], [3.82, 8.67, 14.39], [2.94, 6.12, 14.11], [5.59, 6.61, 14.09], [10.86, 7.61, 14.11], [6.5, 9.19, 14.13], [7.35, 4.66, 14.12], [5.88, 5.11, 16.19], [5.05, 9.73, 16.28], [1.47, 6.66, 16.21], [9.42, 8.18, 16.18], [6.78, 7.66, 16.2], [8.56, 5.63, 16.18], [4.13, 7.11, 16.28], [8.26, 7.15, 18.29], [2.94, 6.12, 18.33], [5.61, 6.64, 18.33], [3.83, 8.69, 18.34], [7.37, 4.61, 18.32], [6.5, 9.19, 18.34], [10.9, 7.66, 18.32], [5.02, 9.71, 20.47], [5.89, 5.11, 20.46], [1.47, 6.65, 20.47], [9.44, 8.18, 20.47], [6.79, 7.66, 20.48], [8.56, 5.62, 20.47], [4.13, 7.15, 20.49], [8.26, 7.15, 22.55], [2.96, 6.13, 22.6], [5.6, 6.65, 22.6], [3.82, 8.68, 22.6], [6.51, 9.2, 22.6], [7.37, 4.62, 22.59], [10.9, 7.65, 22.59], [-4.71, 11.22, 3.25], [-1.17, 8.19, 3.25], [-0.31, 12.77, 3.25], [3.24, 9.71, 3.25], [0.59, 10.23, 3.25], [2.37, 12.26, 3.25], [-2.06, 10.73, 3.29], [2.07, 10.73, 5.36], [-2.36, 9.2, 5.37], [-0.59, 11.24, 5.37], [-3.24, 11.75, 5.37], [0.31, 8.68, 5.38], [1.18, 13.28, 5.38], [4.72, 10.23, 5.38], [-0.3, 12.77, 7.51], [-1.17, 8.18, 7.52], [-4.72, 11.24, 7.52], [2.36, 12.28, 7.52], [0.58, 10.21, 7.51], [3.25, 9.71, 7.52], [-2.07, 10.73, 7.55], [2.05, 10.76, 9.57], [-3.24, 11.75, 9.65], [-0.59, 11.22, 9.64], [-2.36, 9.2, 9.66], [4.74, 10.26, 9.6], [1.17, 13.28, 9.65], [0.33, 8.69, 9.65], [-0.36, 12.73, 11.72], [-1.12, 8.25, 11.73], [-4.69, 11.18, 11.72], [0.61, 10.22, 11.75], [2.28, 12.33, 11.82], [3.24, 10.05, 11.62], [-2.07, 10.72, 11.82], [2.03, 10.73, 14.06], [-2.34, 12.26, 14.08], [-3.27, 9.72, 14.07], [-0.61, 10.2, 14.07], [4.7, 11.19, 14.14], [0.36, 12.76, 14.11], [1.15, 8.22, 14.14], [-0.33, 8.69, 16.19], [-1.18, 13.27, 16.18], [-4.72, 10.23, 16.18], [3.23, 11.76, 16.19], [0.58, 11.24, 16.19], [2.31, 9.23, 16.27], [-2.07, 10.73, 16.22], [2.05, 10.75, 18.32], [-3.25, 9.71, 18.31], [-0.6, 10.22, 18.31], [-2.37, 12.26, 18.3], [1.16, 8.18, 18.34], [0.29, 12.78, 18.32], [4.71, 11.25, 18.35], [-1.18, 13.28, 20.46], [-0.31, 8.69, 20.46], [-4.72, 10.23, 20.46], [3.24, 11.76, 20.48], [0.58, 11.24, 20.47], [2.35, 9.2, 20.48], [-2.07, 10.73, 20.48], [2.06, 10.73, 22.56], [-3.24, 9.71, 22.59], [-0.6, 10.23, 22.59], [-2.37, 12.26, 22.59], [0.31, 12.78, 22.59], [1.17, 8.19, 22.6], [4.71, 11.23, 22.6], [3.71, 8.5, 12.52]]}, "run_times": ["search for forms and paths on the learned potential PET-MAD, 18 runs (96 to 253 atoms): 2 to 2,509 s each on 8 vCPUs (AMD EPYC, Intel Xeon).", "search for forms and paths on the learned potential PET-MAD, 2 runs (253 atoms): 98 to 4,482 s each on 16 vCPUs (AMD EPYC, Intel Xeon).", "r²SCAN relaxations of forms, paths and saddles in the DFT code, 23 runs (252 to 253 atoms): 338 to 6,499 s each on 32 vCPUs (AMD EPYC, Intel Xeon, Intel Xeon 6975P-C).", "r²SCAN single point, with a search for lower electronic states, in the DFT code, 11 runs (97 to 253 atoms): 39 to 123 s each on one H100.", "PBEsol stresses of the perfect crystal, for its lattice, in the DFT code (2 atoms): 13 s on 16 vCPUs (AMD EPYC).", "PBEsol single point, with a search for lower electronic states, in the DFT code, 4 runs (252 to 253 atoms): 56 to 64 s each on one H100.", "RPBE stresses of the perfect crystal, for its lattice, in the DFT code (2 atoms): 13 s on 16 vCPUs (AMD EPYC).", "RPBE single point, with a search for lower electronic states, in the DFT code, 4 runs (252 to 253 atoms): 62 to 72 s each on one H100.", "r²SCAN relaxations of forms, paths and saddles in the DFT code, 4 runs (96 to 97 atoms): 68 to 627 s each on 8 vCPUs (AMD EPYC).", "r²SCAN single point, with a search for lower electronic states, in the DFT code, 2 runs (96 atoms): 357 s each on 16 vCPUs (AMD EPYC).", "PBEsol single point, with a search for lower electronic states, in the DFT code, 4 runs (96 to 97 atoms): 311 to 386 s each on 8 vCPUs (AMD EPYC).", "RPBE single point, with a search for lower electronic states, in the DFT code, 4 runs (96 to 97 atoms): 366 to 413 s each on 8 vCPUs (AMD EPYC).", "r²SCAN single point, with a search for lower electronic states, in the DFT code, 2 runs (97 atoms): 35 to 36 s each on one H200."]}